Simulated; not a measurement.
{"property": "how strain changes a point defect's energies", "host": "α-quartz", "formula": "SiO2", "defect": "B on a site of Si paired with Zr on a site of Si", "symbol": "B_Si–Zr_Si", "method": "Plane-wave PAW DFT, in a supercell of 144 sites with one k-point away from Γ, Gaussian smearing of 0.01 eV and no symmetry, at 0 K and without vibrations, dispersion or spin–orbit coupling. Each charge starts from its own lowest site, structure and spin, which a search of many sites, rebonded shapes and random moves had found in r²SCAN and HSE06, without strain and with an older build. HSE06 relaxed the atoms to 0.005 eV/Å without strain, and to 0.01 at each strain of the series. DD-r²SCAN and r²SCAN each moved the atoms again, without strain. Each method has its own lattice and elastic constants, and its cutoff's middle is 510 eV in HSE06, 570 eV in DD-r²SCAN and 570 eV in r²SCAN. DD-r²SCAN is a dielectric-dependent global hybrid on r²SCAN, whose 41.7% of exact exchange is the inverse of r²SCAN's optical permittivity. G₀W₀ gives only the slope of the host's gap, on r²SCAN's orbitals and lattice and among 4×4×2 k-points, and warned that its gap or screening isn't converged. Each relaxed cell was searched for lower electronic states, with an open shell's net spin held. A strained one starts from the unstrained structure and magnetic order, so another form may come lower under strain. Dipoles come from the stress less the perfect supercell's, averaged over the defect's own symmetry. Charged formation energies have Kumagai and Oba's correction, with r²SCAN's static permittivity and its slope in the strain. Their dipoles take the band edge's own slope, in place of the program's estimated offset.", "known_error": "Against measurements, and as a share of their mean size, HSE06 missed the volumes of 12 dopants in Si, Ge, GaAs and diamond by 20% on average, the pressure shifts of 16 levels in Si, Ge, GaAs and InP by 19%, and the traceless dipoles of 6 defects in Si and diamond by 26%, with every clear sign right. Most of those levels' shifts are largely the band's own. No other host was checked, and so no oxide or nitride.", "definitions": "Strain and stress are positive in tension. The conventional cell's a lies along x and its b in the plane of x and y, and tensors are listed as xx, yy, zz, yz, xz and xy. The elastic dipole is minus the formation energy's slope in the strain, with the atoms' chemical potentials fixed. The relaxation volume is that energy's slope in the pressure, where 1 Å³ is 6.24 meV/GPa. It's the crystal's change of volume at a fixed number of sites. An atom's listed neighbours are only its nearest, and may leave out bonds that are over about a tenth longer. A charged defect's values depend on where its electrons go, and have the Fermi level tied to the valence band's top unless they name the conduction band. Where a strain splits either edge, dipoles and slopes take its mean, while the series takes the highest valence state and the lowest conduction one. Under biaxial strain the crystal is a film on the named plane with a free face, and under uniaxial stress a bar along the named direction with free sides, both by linear elasticity. Slopes are for the printed orientation under each equivalent plane or direction. The series takes at each sign the one that lowers the energy most, as if the defect could turn. Each charge is oriented and turned by itself, so the difference of two charges' printed slopes needn't be a level's. The values hold only for the printed form and its copies under the host's symmetry. Any form on an unlike site or along an unlike bond wasn't strained, though it can lie close in energy and have slopes of the other sign.", "notes": ["In this host relaxation volumes, and the slopes that follow from them, can depend on the supercell's size. In r²SCAN a larger supercell changed 5 of 14 tested states' relaxation volumes in this host by 12 to 26%.", "A charged state's volume from the pressure series' energies is rough in this host. A level that involves a strongly relaxed state can depend on the cell. ", "By the search it can also take the charge +1, at which it wasn't strained.", "All the methods share a supercell and k-point that needn't have the host's symmetry. Where an unpaired electron has nearly equal orbitals to choose from, that can pick one or turn the dipole.", "At a biaxial strain of +2% in HSE06, the charge 0 may have changed its form, as an atom moved 0.38 Å."], "host_crystal": {"space_group": "P3_221", "a_b_c_Å": {"HSE06": [4.982, 4.982, 5.467], "DD-r²SCAN": [4.904, 4.904, 5.392], "r²SCAN": [4.919, 4.919, 5.416]}, "volume_per_atom_Å3": {"HSE06": 13.06, "DD-r²SCAN": 12.48, "r²SCAN": 12.61}, "bulk_modulus_GPa": {"HSE06": 32, "DD-r²SCAN": 36, "r²SCAN": 38}, "elastic_constants_in_HSE06_GPa": {"C11": 87, "C12": -3, "C13": 7, "C14": 20, "C24": -20, "C33": 94, "C44": 55, "C56": 20, "C66": 45}, "band_gap_eV": {"HSE06": 7.7, "DD-r²SCAN": 10.63, "r²SCAN": 6.61}, "gap_under_pressure_meV_per_GPa": {"HSE06": 105.0, "DD-r²SCAN": 129.0, "r²SCAN": 93.1, "G₀W₀": 77.2}, "dipole_to_add_per_unit_charge_for_the_conduction_band_in_HSE06_eV": [3.5, 3.5, 3.0, 0.0, 0.0, 0.0]}, "states": [{"charge": 0, "net_spin_μB": 1, "structure_in_HSE06": {"point_group_within_0.04_Å": "1", "in_words": "One Zr has 4 O at 1.91 to 2.05 Å, and lies 0.34 Å from a site of Si, which in the perfect crystal has 4 neighbours at a mean 1.61 Å. One B has 4 O at 1.40 to 1.50 Å, and lies 0.29 Å from a site of Si, which in the perfect crystal has 4 neighbours at a mean 1.61 Å. One O lies between the sites, with 1 B at 1.47 Å and 1 Zr at 2.05 Å. A site of O, which in the perfect crystal has 2 neighbours at a mean 1.61 Å, is empty, with 1 Zr at 1.27 Å and 1 B at 1.86 Å from its middle. The host's other largest moves are O by 0.51 Å, O by 0.39 Å and O by 0.32 Å. The largest moments, in μB, are 0.54 on O and 0.38 on O.", "nearest_atoms_Å": ["Zr 0.76 -1.12 -0.78", "O -0.65 0.12 0.04", "B -0.22 1.05 1.10", "O -1.01 0.93 2.25", "O 1.19 0.94 1.36", "O -0.48 2.20 0.17", "O 1.92 -2.04 0.43", "O 1.90 -0.43 -2.15", "O -0.21 -2.51 -1.69", "O 2.38 2.01 3.58"]}, "Bader_charges_and_volumes_in_HSE06": "Zr +2.71 e and 12.3 Å³; B +2.46 e and 1.1 Å³; O -1.07 e and 15.6 Å³; the perfect host's O -1.68 e and 18.2 Å³; the perfect host's Si +3.35 e and 2.7 Å³", "elastic_dipole_eV": {"HSE06": [-4.2, 6.4, 2.5, 0.3, -1.1, 0.3], "DD-r²SCAN": [-4.4, 7.4, -0.5, -2.4, -4.4, -2.2], "r²SCAN": [-3.7, 6.6, 2.1, -0.4, -1.9, -0.6]}, "relaxation_volume_Å3": {"HSE06": 7.6, "DD-r²SCAN": 4.1, "r²SCAN": 6.8}, "slopes_of_the_formation_energy": {"meV_per_%_of_biaxial_strain": {"(0 0 1)": {"HSE06": -18, "DD-r²SCAN": -31, "r²SCAN": -23}}, "meV_per_%_of_strain_under_uniaxial_stress": {"[1 0 0]": {"HSE06": 48, "DD-r²SCAN": 45, "r²SCAN": 49}, "[1 1 0]": {"HSE06": -43, "DD-r²SCAN": -36, "r²SCAN": -39}, "[0 1 0]": {"HSE06": -31, "DD-r²SCAN": -48, "r²SCAN": -39}}}}, {"charge": -1, "net_spin_μB": 0, "structure_in_HSE06": {"point_group_within_0.1_Å": "1", "in_words": "One Zr has 4 O at 1.88 to 1.96 Å, and lies 0.33 Å from a site of Si, which in the perfect crystal has 4 neighbours at a mean 1.61 Å. One B has 4 O at 1.45 to 1.48 Å, and lies 0.27 Å from a site of Si, which in the perfect crystal has 4 neighbours at a mean 1.61 Å. The host's other largest moves are O by 0.58 Å, O by 0.43 Å and O by 0.34 Å.", "nearest_atoms_Å": ["Zr 0.43 -1.18 -0.91", "B -0.49 1.15 0.91", "O -0.90 2.44 0.34", "O -0.64 0.14 -0.14", "O -1.30 0.77 2.06", "O 0.92 1.20 1.34", "O 1.65 -2.03 0.36", "O -0.62 -2.59 -1.77", "O 1.61 -0.51 -2.32"]}, "Bader_charges_and_volumes_in_HSE06": "Zr +2.69 e and 12.3 Å³; B +2.46 e and 1.1 Å³", "elastic_dipole_eV": {"HSE06": [-3.3, 7.8, 0.7, 0.4, -0.3, 1.1], "DD-r²SCAN": [-3.3, 8.4, 0.4, 0.1, -0.9, 0.7], "r²SCAN": [-2.6, 8.2, 0.9, 0.2, -0.7, 0.8]}, "relaxation_volume_Å3": {"HSE06": 9.1, "DD-r²SCAN": 8.8, "r²SCAN": 9.4}, "relaxation_volume_with_the_Fermi_level_at_the_conduction_band_Å3": {"HSE06": -7.7, "DD-r²SCAN": -11.9, "r²SCAN": -5.5}, "slopes_of_the_formation_energy": {"meV_per_%_of_biaxial_strain": {"(0 0 1)": {"HSE06": -45, "DD-r²SCAN": -51, "r²SCAN": -53}}, "meV_per_%_of_strain_under_uniaxial_stress": {"[1 0 0]": {"HSE06": 38, "DD-r²SCAN": 46, "r²SCAN": 42}, "[1 1 0]": {"HSE06": -62, "DD-r²SCAN": -66, "r²SCAN": -64}, "[0 1 0]": {"HSE06": -40, "DD-r²SCAN": -45, "r²SCAN": -44}}}}], "levels": [{"transition": "(0/-1)", "above_the_valence_band_eV": {"HSE06": 2.04, "DD-r²SCAN": 3.79, "r²SCAN": 1.32}, "growth_of_its_distance_from_the_valence_band_meV_per_GPa": {"HSE06": 10, "DD-r²SCAN": 29, "r²SCAN": 17}, "growth_of_its_distance_from_the_conduction_band_meV_per_GPa": {"HSE06": 95, "DD-r²SCAN": 100, "r²SCAN": 76}}], "agreement_of_the_methods": "Each of the defect's volumes and slopes has 3 methods. Of the 13 that aren't close to zero, they agree on every sign, and their range is a median 17% of the largest size. They agree on the order of the charges' volumes.", "series_in_HSE06": {"hydrostatic_pressure": {"volume_change_%": [-1.5, 0.0, 1.5], "pressure_GPa": [0.52, 0.0, -0.45], "band_gap_eV": [7.754, 7.702, 7.649], "charge_0": {"change_in_formation_energy_meV": [22, 0, -21], "mean_distance_from_Zr_to_its_4_nearest_O_Å": [1.95, 1.949, 1.948], "mean_distance_from_B_to_its_4_nearest_O_Å": [1.453, 1.454, 1.455]}, "charge_-1": {"change_in_formation_energy_meV": [29, 0, -30], "mean_distance_from_Zr_to_its_4_nearest_O_Å": [1.935, 1.935, 1.935], "mean_distance_from_B_to_its_4_nearest_O_Å": [1.466, 1.466, 1.466]}, "(0/-1)_above_the_valence_band_eV": [2.052, 2.045, 2.036]}, "biaxial_strain_on_(0 0 1)": {"strain_%": [-2.0, -1.0, 0.0, 1.0, 2.0], "stress_GPa": [-1.82, -0.88, 0.0, 0.78, 1.53], "volume_change_per_unit_strain": 1.85, "band_gap_eV": [7.834, 7.768, 7.702, 7.633, 7.55], "rise_of_the_valence_top_beyond_its_mean_slope_meV": [-1, -1, 0, 4, 21], "charge_0": {"change_in_formation_energy_meV": [32, 17, 0, -17, -43], "mean_distance_from_Zr_to_its_4_nearest_O_Å": [1.947, 1.948, 1.949, 1.951, 1.957], "mean_distance_from_B_to_its_4_nearest_O_Å": [1.452, 1.453, 1.454, 1.455, 1.457]}, "charge_-1": {"change_in_formation_energy_meV": [93, 46, 0, -47, -103], "mean_distance_from_Zr_to_its_4_nearest_O_Å": [1.934, 1.935, 1.935, 1.935, 1.935], "mean_distance_from_B_to_its_4_nearest_O_Å": [1.465, 1.466, 1.466, 1.467, 1.467]}, "(0/-1)_above_the_valence_band_eV": [2.107, 2.075, 2.045, 2.015, 1.985]}, "uniaxial_stress_along_[1 0 0]_unless_another_is_named": {"strain_%": [-1.0, 0.0, 1.0], "stress_GPa": [-0.8, 0.0, 0.8], "volume_change_per_unit_strain": 0.89, "band_gap_eV": [7.733, 7.702, 7.657], "rise_of_the_valence_top_beyond_its_mean_slope_meV": [0, 0, 13], "charge_0": {"direction": ["[1 0 0]", null, "[1 1 0]"], "change_in_formation_energy_meV": [-48, 0, -46], "mean_distance_from_Zr_to_its_4_nearest_O_Å": [1.949, 1.949, 1.949], "mean_distance_from_B_to_its_4_nearest_O_Å": [1.453, 1.454, 1.454]}, "charge_-1": {"direction": ["[1 0 0]", null, "[1 1 0]"], "change_in_formation_energy_meV": [-36, 0, -78], "mean_distance_from_Zr_to_its_4_nearest_O_Å": [1.936, 1.935, 1.935], "mean_distance_from_B_to_its_4_nearest_O_Å": [1.466, 1.466, 1.466]}, "(0/-1)_above_the_valence_band_eV": [2.056, 2.045, 2.013]}}, "run_times": ["HSE06 relaxation and search for lower states of the perfect supercell, in the DFT code (144 atoms): 24 s on one H200.", "HSE06 relaxation and search for lower states, in the DFT code, 2 runs (144 atoms): 25 to 36 s each on one H100.", "HSE06 relaxations and searches for lower states under strain of the perfect supercell, in the DFT code, 2 runs (144 atoms): 36 to 37 s each on one H100.", "HSE06 relaxations and searches for lower states under strain of the perfect supercell, in the DFT code, 2 runs (144 atoms): 39 to 68 s each on one H200.", "HSE06 relaxations and searches for lower states under strain, in the DFT code, 2 runs (144 atoms): 166 to 180 s each on one H100.", "DD-r²SCAN relaxation and search for lower states of the perfect supercell, in the DFT code (144 atoms): 47 s on one H200.", "DD-r²SCAN relaxation and search for lower states, in the DFT code, 2 runs (144 atoms): 43 to 66 s each on one H100.", "r²SCAN relaxation and search for lower states of the perfect supercell, in the DFT code (144 atoms): 97 s on 8 vCPUs (AMD EPYC).", "r²SCAN relaxation and search for lower states, in the DFT code, 2 runs (144 atoms): 146 to 328 s each on 8 vCPUs (AMD EPYC 9755)."]}